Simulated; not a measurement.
{"formula": "Li4(O2)9", "space_group": "P2_1/c", "property": "phonon spectrum", "method": {"name": "harmonic phonons by finite displacements in r²SCAN", "program": "The DFT code for the forces and phonopy 4.13 for the interpolation, with our own scripts for the force constants and sums", "known_error": "In our tests of r²SCAN on magnetic insulators, mostly with a U, the highest optical frequency at Γ, without any longitudinal shift, was typically 1% from the measured one and at worst 35% (17 crystals), and the entropy, which lacks the spins' part, up to 22% too low (4)."}, "notes": ["The force constants are from frozen waves at 8 distinct wavevectors, on a superlattice that is at least 9 Å across. The softest waves were calculated again with more k-points.", "The sums over the modes are given whether or not the crystal survives to each temperature, and leave out anharmonicity, thermal expansion and the spins' part.", "An instability between the calculated wavevectors could be missed, as could a weak one to a uniform strain.", "The Debye temperature is that of a Debye spectrum with the same mean frequency, and can lie far from the usual one, which rests on the sound waves.", "A negative frequency is an imaginary one.", "Wavevectors q are in the reciprocal axes of the conventional cell.", "The remaining notes are on the crystal's structure and ground state.", "Where the moments lie on non-metals, the gap in r²SCAN can be far narrower than a hybrid functional's.", "r²SCAN can choose the wrong magnetic order, or give one to a crystal that really has none."], "caution": "Some of these results are doubtful; see the notes after them.", "structure": {"cell": {"a": 4.718, "b": 12.468, "c": 11.308, "beta": 110.67}, "sites": [["Li", "4e", 0.0414, 0.1179, 0.1938], ["Li", "4e", 0.2861, 0.5498, 0.0978], ["O", "4e", -0.0723, 0.2148, 0.4844], ["O", "4e", 0.1924, 0.767, 0.9542], ["O", "4e", 0.051, 0.4984, 0.4571], ["O", "4e", 0.1318, 0.0035, 0.4191], ["O", "4e", 0.2751, 0.4557, 0.8487], ["O", "4e", 0.335, 0.6207, 0.2688], ["O", "4e", 0.2349, 0.1839, 0.8022], ["O", "4e", 0.4156, 0.1309, 0.7739], ["O", "4e", 0.4091, 0.1483, 0.148]], "relaxed_in": "r²SCAN", "starting_structure": "a guess, made by putting other elements into another crystal's structure, and relaxing or resizing it with learned potentials"}, "values": {"has_imaginary_modes": null, "highest_frequency_cm-1": 1566, "optical_frequencies_at_gamma_cm-1": [16, 28, 29, 30, 31, 34, 38, 42, 45, 46, 47, 49, 51, 54, 56, 59, 61, 61, 62, 62, 64, 66, 68, 68, 70, 73, 75, 76, 79, 82, 83, 85, 86, 86, 88, 89, 92, 93, 96, 96, 97, 99, 100, 103, 106, 107, 108, 108, 109, 115, 119, 119, 122, 122, 124, 126, 127, 143, 144, 145, 151, 152, 154, 156, 162, 164, 167, 169, 172, 186, 190, 193, 194, 196, 196, 199, 203, 205, 208, 212, 212, 227, 228, 231, 235, 235, 249, 306, 308, 314, 317, 349, 349, 356, 356, 391, 392, 401, 402, 439, 440, 453, 455, 483, 483, 484, 484, 507, 507, 518, 518, 1182, 1193, 1198, 1211, 1220, 1228, 1231, 1232, 1377, 1387, 1418, 1431, 1439, 1463, 1562, 1563, 1564, 1566], "frequencies_at_zone_boundary_cm-1": {"q = (0, 1/2, 0)": [10, 10, 21, 21, 30, 30, 31, 31, 35, 35, 38, 38, 42, 42, 51, 51, 57, 57, 60, 60, 61, 61, 63, 63, 65, 65, 71, 71, 74, 74, 78, 78, 82, 82, 86, 86, 87, 87, 90, 90, 95, 95, 98, 98, 98, 98, 105, 105, 109, 109, 112, 112, 115, 115, 120, 120, 122, 122, 129, 129, 139, 139, 148, 148, 154, 154, 158, 158, 167, 167, 171, 171, 185, 185, 192, 192, 199, 199, 201, 201, 206, 206, 212, 212, 227, 227, 235, 235, 242, 242, 307, 307, 315, 315, 349, 349, 356, 356, 392, 392, 401, 401, 440, 440, 454, 454, 483, 483, 484, 484, 507, 507, 518, 518, 1186, 1186, 1206, 1206, 1221, 1221, 1234, 1234, 1380, 1380, 1426, 1426, 1452, 1452, 1563, 1563, 1565, 1565], "q = (0, 1/2, 1/2)": [19, 19, 21, 21, 27, 27, 34, 34, 34, 34, 44, 44, 44, 44, 47, 47, 53, 53, 55, 55, 61, 61, 62, 62, 68, 68, 69, 69, 79, 79, 79, 79, 81, 81, 86, 86, 86, 86, 89, 89, 95, 95, 98, 98, 103, 103, 105, 105, 107, 107, 109, 109, 118, 118, 121, 121, 123, 123, 127, 127, 139, 139, 146, 146, 150, 150, 163, 163, 168, 168, 169, 169, 180, 180, 194, 194, 194, 194, 207, 207, 210, 210, 217, 217, 226, 226, 233, 233, 235, 235, 308, 308, 317, 317, 347, 347, 357, 357, 394, 394, 401, 401, 442, 442, 452, 452, 483, 483, 484, 484, 507, 507, 518, 518, 1194, 1194, 1196, 1196, 1219, 1219, 1238, 1238, 1380, 1380, 1430, 1430, 1447, 1447, 1564, 1564, 1564, 1564], "q = (0, 0, 1/2)": [20, 20, 24, 24, 27, 27, 35, 35, 36, 36, 41, 41, 44, 44, 48, 48, 51, 51, 56, 56, 59, 59, 65, 65, 68, 68, 71, 71, 74, 74, 78, 78, 81, 81, 82, 82, 89, 89, 91, 91, 93, 93, 99, 99, 102, 102, 105, 105, 107, 107, 111, 111, 118, 118, 120, 120, 125, 125, 129, 129, 136, 136, 146, 146, 151, 151, 158, 158, 169, 169, 173, 173, 182, 182, 192, 192, 195, 195, 207, 207, 208, 208, 216, 216, 226, 226, 232, 232, 238, 238, 307, 307, 317, 317, 347, 347, 357, 357, 394, 394, 401, 401, 442, 442, 452, 452, 483, 483, 484, 484, 507, 507, 518, 518, 1192, 1192, 1199, 1199, 1219, 1219, 1237, 1237, 1383, 1383, 1424, 1424, 1451, 1451, 1563, 1563, 1564, 1564], "q = (1/2, 0, 0)": [22, 28, 30, 31, 33, 34, 37, 39, 44, 45, 48, 49, 52, 55, 56, 56, 58, 60, 61, 61, 66, 66, 67, 68, 72, 72, 74, 77, 77, 79, 80, 82, 82, 85, 87, 89, 90, 92, 93, 94, 99, 99, 100, 103, 105, 108, 114, 116, 116, 121, 122, 124, 126, 127, 129, 133, 136, 137, 138, 139, 148, 148, 150, 152, 154, 157, 162, 162, 165, 169, 183, 193, 197, 201, 202, 203, 204, 207, 212, 215, 216, 216, 226, 226, 253, 256, 257, 259, 262, 262, 276, 278, 281, 282, 286, 287, 301, 302, 377, 378, 380, 380, 436, 436, 443, 445, 469, 469, 470, 470, 521, 522, 526, 526, 1199, 1204, 1208, 1210, 1213, 1214, 1216, 1217, 1368, 1369, 1399, 1400, 1414, 1415, 1562, 1563, 1563, 1563], "q = (1/2, 0, 1/2)": [28, 28, 30, 30, 38, 38, 38, 38, 43, 43, 48, 48, 50, 50, 54, 54, 59, 59, 62, 62, 66, 66, 70, 70, 73, 73, 76, 76, 78, 78, 83, 83, 83, 83, 85, 85, 90, 90, 96, 96, 100, 100, 102, 102, 103, 103, 115, 115, 119, 119, 122, 122, 126, 126, 133, 133, 135, 135, 144, 144, 145, 145, 149, 149, 154, 154, 160, 160, 167, 167, 187, 187, 199, 199, 206, 206, 207, 207, 209, 209, 220, 220, 226, 226, 256, 256, 258, 258, 265, 265, 271, 271, 279, 279, 292, 292, 300, 300, 378, 378, 379, 379, 434, 434, 445, 445, 467, 467, 471, 471, 521, 521, 526, 526, 1202, 1202, 1208, 1208, 1215, 1215, 1215, 1215, 1368, 1368, 1399, 1399, 1414, 1414, 1562, 1562, 1563, 1563], "q = (1/2, 1/2, 0)": [28, 28, 30, 30, 34, 34, 37, 37, 46, 46, 51, 51, 51, 51, 53, 53, 59, 59, 60, 60, 66, 66, 67, 67, 72, 72, 74, 74, 80, 80, 81, 81, 84, 84, 88, 88, 89, 89, 95, 95, 100, 100, 101, 101, 106, 106, 114, 114, 119, 119, 124, 124, 127, 127, 128, 128, 136, 136, 141, 141, 146, 146, 151, 151, 157, 157, 162, 162, 167, 167, 187, 187, 200, 200, 202, 202, 206, 206, 214, 214, 215, 215, 226, 226, 254, 254, 260, 260, 261, 261, 277, 277, 281, 281, 287, 287, 301, 301, 377, 377, 380, 380, 436, 436, 444, 444, 469, 469, 470, 470, 521, 521, 526, 526, 1201, 1201, 1209, 1209, 1214, 1214, 1216, 1216, 1368, 1368, 1399, 1399, 1414, 1414, 1562, 1562, 1563, 1563], "q = (1/2, 1/2, 1/2)": [29, 29, 30, 30, 36, 36, 41, 41, 44, 44, 47, 47, 50, 50, 56, 56, 57, 57, 60, 60, 62, 62, 68, 68, 74, 74, 76, 76, 80, 80, 82, 82, 85, 85, 85, 85, 91, 91, 98, 98, 100, 100, 102, 102, 103, 103, 115, 115, 118, 118, 122, 122, 126, 126, 133, 133, 134, 134, 145, 145, 146, 146, 151, 151, 152, 152, 162, 162, 166, 166, 186, 186, 199, 199, 206, 206, 207, 207, 209, 209, 220, 220, 226, 226, 256, 256, 258, 258, 265, 265, 271, 271, 279, 279, 292, 292, 300, 300, 378, 378, 379, 379, 434, 434, 445, 445, 467, 467, 471, 471, 521, 521, 526, 526, 1202, 1202, 1208, 1208, 1215, 1215, 1215, 1215, 1368, 1368, 1399, 1399, 1414, 1414, 1562, 1562, 1563, 1563]}, "dispersion_cm-1": {"(ζ, 0, 0)": {"ζ = 0": [0, 0, 0, 16, 28, 29, 30, 31, 34, 38, 42, 45, 46, 47, 49, 51, 54, "…", 1463, 1562, 1563, 1564, 1566], "ζ = 1/4*": [-18, 18, 24, 28, 30, 31, 35, 37, 38, 40, 43, 46, 47, 48, 50, "…", 1441, 1563, 1563, 1563, 1564], "ζ = 1/2": [22, 28, 30, 31, 33, 34, 37, 39, 44, 45, 48, 49, 52, 55, 56, "…", 1414, 1415, 1562, 1563, 1563, 1563]}, "(0, ζ, 0)": {"ζ = 0": [0, 0, 0, 16, 28, 29, 30, 31, 34, 38, 42, 45, 46, 47, 49, 51, 54, "…", 1463, 1562, 1563, 1564, 1566], "ζ = 1/4*": [5, 13, 14, 16, 26, 29, 30, 32, 35, 38, 41, 42, 43, 45, 49, "…", 1460, 1562, 1563, 1565, 1566], "ζ = 1/2": [10, 10, 21, 21, 30, 30, 31, 31, 35, 35, 38, 38, 42, 42, 51, 51, 57, 57, 60, 60, 61, 61, 63, 63, 65, 65, 71, 71, 73, 73, "…", 1380, 1380, 1426, 1426, 1452, 1452, 1563, 1563, 1565, 1565]}, "(0, 0, ζ)": {"ζ = 0": [0, 0, 0, 16, 28, 29, 30, 31, 34, 38, 42, 45, 46, 47, 49, 51, 54, "…", 1463, 1562, 1563, 1564, 1566], "ζ = 1/4*": [13, 13, 22, 22, 24, 28, 31, 33, 36, 38, 39, 44, 44, 46, 48, "…", 1460, 1563, 1563, 1564, 1566], "ζ = 1/2": [20, 20, 24, 24, 27, 27, 35, 35, 36, 36, 41, 41, 43, 43, 48, 48, 51, 51, 56, 56, 59, 59, 65, 65, 68, 68, 71, 71, 74, 74, "…", 1383, 1383, 1424, 1424, 1451, 1451, 1563, 1563, 1564, 1564]}}, "density_of_states": {"bin_width_cm-1": 100, "percent_of_modes": [32, 25, 13, 7, 6, 3, 0, 0, 0, 0, 0, 1, 5, 2, 3, 3]}, "mean_frequency_cm-1": 338, "mean_frequency_by_element_cm-1": {"Li": 321, "O": 342}, "debye_temperature_of_the_mean_frequency_K": 649, "widest_gap_cm-1": 656, "branch_groups": [{"branches": 98, "range_cm-1": [0, 357], "kinetic_energy_percent": {"O": 88, "Li": 12}}, {"branches": 4, "range_cm-1": [377, 402], "kinetic_energy_percent": {"Li": 73, "O": 27}}, {"branches": 4, "range_cm-1": [434, 455], "kinetic_energy_percent": {"Li": 77, "O": 23}}, {"branches": 4, "range_cm-1": [467, 484], "kinetic_energy_percent": {"Li": 72, "O": 28}}, {"branches": 4, "range_cm-1": [507, 526], "kinetic_energy_percent": {"Li": 75, "O": 25}}, {"branches": 8, "range_cm-1": [1182, 1238], "kinetic_energy_percent": {"O": 100}}, {"branches": 2, "range_cm-1": [1367, 1387], "kinetic_energy_percent": {"O": 100}}, {"branches": 4, "range_cm-1": [1399, 1463], "kinetic_energy_percent": {"O": 100}}, {"branches": 4, "range_cm-1": [1562, 1566], "kinetic_energy_percent": {"O": 100}}], "zero_point_energy_meV_per_atom": 62.9, "vibrational_free_energy_meV_per_atom": {"50 K": 62, "100 K": 57, "200 K": 36, "298 K": 7, "600 K": -120, "1000 K": -343}, "vibrational_entropy_J_per_K_mol_atoms": {"50 K": 6.0, "100 K": 13.6, "200 K": 24.8, "298 K": 32.4, "600 K": 47.3, "1000 K": 59.2}, "isochoric_heat_capacity_J_per_K_mol_atoms": {"50 K": 8.3, "100 K": 13.7, "200 K": 18.2, "298 K": 20.0, "600 K": 22.6, "1000 K": 23.9}, "isochoric_specific_heat_at_298_K_J_per_g_K": 1.39, "mean_on_site_force_constant_N_per_m": {"Li": 52, "O": 315}, "rms_displacement_along_one_axis_at_298_K_Å": null, "rms_displacement_along_one_axis_at_0_K_Å": null, "rms_displacement_by_axis_at_298_K_Å": null}, "ground_state": {"method": "r²SCAN", "program": "dft", "energy_above_hull_meV_per_atom": 93, "magnetic_order": "ferromagnetic", "kind_of_order_is_decided_in_this_method": false}, "notes_on_the_results": {"notes": ["With so small a gap the electrons are smeared by 0.15 eV, as a metal's are, which can put some of them across it.", "The band gap in r²SCAN is too small for Born charges, so the LO–TO splitting is left out near Γ, and the top of each band of modes may be too low. So may the highest frequency, and any gap between the bands may be too wide or not be real.", "No mode is imaginary at the wavevectors that were calculated. Between them the interpolation dips to 28i cm⁻¹ in a few modes, which is probably its own error. Calculated directly at q = (1/5, 0, −2/5), where it gave 27i, the lowest mode is 20 cm⁻¹. The interpolation dips at q = (1/8, 1/2, 1/4) too, where there is no direct result.", "The mode of 10 cm⁻¹ at q = (0, 1/2, 0) is within the calculation's noise of zero, and so might be imaginary.", "The zone's boundary is listed only where a wave doubles the cell. The softest mode there has 92% of its kinetic energy on O, and moves the atoms mostly along a. O moves furthest.", "The displacements are unsettled and may be far off, and the sums at 50 to 200 K are less sure than the rest, since they rest on the longest waves, which the interpolation makes too soft.", "The forces are those of its calculated ferromagnetic order at 0 K.", "The dispersion's lines are in the reciprocal axes of the conventional cell, and run from Γ up to the wave that doubles the primitive cell. A point with * is interpolated, which is least sure for the lowest branches, and can make a real mode imaginary. On a superlattice under 10 Å across, a low mode with * can be off by half or more, as one was in our test of HfVGe. Here the interpolation may well make the lowest modes too soft. Without the LO–TO splitting, its longitudinal modes may be too low at ζ = 0, and any interpolated point is less sure. Only the lowest and the highest modes are listed, and … stands for the rest.", "The remaining notes are on the crystal's structure and ground state.", "The crystal's relaxation moved far from the starting structure.", "The magnetic order is undecided, since the lowest states are too close to rank with confidence.", "The gap depends on the order: in r²SCAN and on the same k-points, another state, with opposed spins and no net moment, has a gap that is 0.20 eV wider."]}, "run_times": {"this_property": ["r²SCAN single point, 566 runs (spin-polarised): from 45 s (44 atoms, 64 k-points) to 29 min (220 atoms, 18 k-points) on 16 vCPUs, summing to 52 h.", "phonopy, phonon spectrum and thermal properties from given force constants (44 atoms): 4 s on 4 vCPUs (AMD EPYC).", "phonopy, phonon density of states from given force constants (44 atoms): 2 s on 4 vCPUs (AMD EPYC).", "A run: 2 s on 4 vCPUs (AMD EPYC).", "Together these used 829 vCPU-hours."]}}